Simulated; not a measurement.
{"property": "nucleation of a metal on a surface: a small cluster, flat against heaped", "metal": "W", "atoms": 6, "substrate": "Rh(111)", "series": ["W clusters on Rh(111), by the number of atoms", "Clusters of 6 atoms on Rh(111), by the metal", "Clusters of 6 W atoms, by the substrate"], "slab": "The slab was cut from the bulk crystal, and its lowest 32 atoms are held. Its cell has 64 atoms.", "method": "Plane-wave PAW DFT, with a dipole correction, a 3×3 k-mesh and 0.15 eV of Gaussian smearing, from which the energies are extrapolated to none. PBEsol (cutoff 420 eV) chose the structures. r²SCAN+rVV10 (450 eV) and RPBE (420 eV) relaxed those again wherever they give a value, with no wider search. Each of these has its own lattice constant. In the DFT code each final energy had a search for lower electronic states with collinear spins, which doesn't try every magnetic order. There is no spin–orbit, zero-point or thermal term, and no vibrations were calculated. The free atom is in each method's lowest state, which needn't be the real atom's.", "search": "The learned potentials PET-MAD-S v1.6.0 and PET-OMat-S v1.0.0 (with D3) relaxed 200 random, grown and altered starts, and any that split or came within 4.3 Å of its periodic image was dropped. PBEsol at 420 eV on a 2×2 k-mesh shifted off Γ began to relax 17 of their low structures, and went on with 6, of which 3 had the full settings. A potential also chose some of the relaxations' steps, but every structure here ends on DFT's own forces (at most 0.06 eV/Å, or 0.08 in the other relaxed methods).", "definitions": "A cluster is heaped if an atom sits on top of others, or stands over 1.2 Å above one and clearly further from the slab, so an upright one counts. Any other is called flat, and can be tilted, puckered or even three-dimensional. Either may be a saddle. One under which a bond of the slab has parted counts apart, as reacted. Reactions, alloying and defects weren't searched for. But for their difference, the energies are of the lower of flat and heaped, and a positive binding is a gain.", "known_errors": "This method missed our own marks against measurements. In r²SCAN+rVV10, dimers' binding on metals had a median error of 47% (0.09 eV; always guessing the measured median gives 34%), too strong in 6 of 14, with the right sign in 10 of 11 changes over 0.1 eV. Lone atoms' binding, nearly all on metals, had a median error of 26% (0.53 eV; always guessing the measured median gives 15%), too strong in 21 of 26, with the right sign in 48 of 62 changes over 0.1 eV. Whether the flat cluster of six is the lower gave the observed wetting in 50 of 59 pairs, and wrongly said 'wets' in 9 and 'does not wet' in 0, while guessing that metals alone are wetted gets 50. No nitride, silica or passivated face was among these. A search of twice the effort from another seed, on 25 random pairs of this sort, ended over 0.1 eV lower for 8 of 129 structures and as much higher for 1 (by at most 1.2 eV, or 11% of that one's binding against free atoms). It found 6 forms that the first hadn't, and missed 3. With a denser mesh (and a metal one layer thicker) or a wider sheet, the binding per atom of 12 clusters of four against free atoms moved by at most 0.09 eV (2%). Heaped less flat moved by at most 0.11 eV (10% of its mean size), but for one case whose new search missed the lowest heap, by 2.0 eV.", "doubts": ["Some of these results are doubtful; see the notes after them."], "energies_eV": {"heaped less flat, for the whole cluster (positive if flat is lower)": {"PBEsol": 0.67, "r²SCAN+rVV10": 0.59, "RPBE": 0.35}, "binding per atom, against lone adatoms": {"PBEsol": 0.48, "r²SCAN+rVV10": 0.48, "RPBE": 0.39}, "binding of the last atom, against a lone adatom": {"PBEsol": 0.76, "r²SCAN+rVV10": 0.77, "RPBE": 0.64}, "energy per atom over the bulk metal": {"PBEsol": 1.39, "r²SCAN+rVV10": 1.5, "RPBE": 1.36}, "binding per atom, against free atoms": {"PBEsol": 7.75, "r²SCAN+rVV10": 6.85, "RPBE": 6.3}, "binding against two clusters, of 4 and 2 atoms": {"PBEsol": 1.7, "r²SCAN+rVV10": 1.68, "RPBE": 1.49}, "binding against two clusters, of 3 and 3 atoms": {"PBEsol": 1.24, "r²SCAN+rVV10": 1.24, "RPBE": 1.01}}, "agreement_on_the_sign": {"heaped less flat, for the whole cluster (positive if flat is lower)": "all 3 methods agree", "binding per atom, against lone adatoms": "all 3 methods agree"}, "structures_in_PBEsol": {"surface_cell_ang": [[10.69, 0.0], [5.35, 9.26]], "flat": {"shape": "planar", "raised_atoms": 0, "distances_between_neighbours_ang": [2.59, 2.59, 2.59, 2.59, 2.59, 2.59, 2.66, 2.66, 2.68], "each_atom's_nearest_in_the_slab_ang": ["Rh 2.44, Rh 2.44, Rh 2.52", "Rh 2.59, Rh 2.59, Rh 2.59", "Rh 2.58, Rh 2.59, Rh 2.59", "Rh 2.59, Rh 2.59, Rh 2.59", "Rh 2.44, Rh 2.44, Rh 2.52", "Rh 2.44, Rh 2.44, Rh 2.53"], "heights_over_the_clean_slab's_highest_atom_but_H_ang": [1.98, 2.14, 2.15, 2.14, 1.98, 1.99], "largest_move_of_a_slab_atom_but_H_ang": 0.13, "bader_charge_e": 2.3, "atoms'_Hirshfeld_moments_muB": [0.0, 0.0, 0.0, 0.0, 0.0, 0.0], "moment_of_the_cell_muB": 0.0, "work_function_eV": 4.29, "binding_within_the_cluster_lifted_off_and_frozen_eV": 22.09, "binding_of_that_frozen_cluster_to_the_slab_eV": 24.41, "distance_to_its_periodic_image_ang": 5.5, "atoms_from_its_middle_ang": ["W -2.59 1.50 -0.08", "W 0.00 1.54 0.08", "W -1.32 -0.76 0.08", "W 1.33 -0.77 0.08", "W 0.00 -2.99 -0.08", "W 2.58 1.49 -0.08"], "nearest_slab_atoms_ang": ["Rh -2.71 -0.03 -1.98", "Rh -1.38 -2.33 -1.98", "Rh 2.72 -0.03 -1.98", "Rh 1.39 -2.34 -1.98", "Rh -1.33 2.37 -1.98", "Rh 1.33 2.37 -1.98", "Rh -4.06 2.34 -1.94", "Rh 0.00 -4.68 -1.94", "Rh 4.06 2.34 -1.94", "Rh 0.00 0.00 -2.00"]}, "heaped": {"shape": "three-dimensional", "raised_atoms": 1, "distances_between_neighbours_ang": [2.42, 2.49, 2.49, 2.55, 2.56, 2.62, 2.62, 2.73, 2.8, 2.8], "each_atom's_nearest_in_the_slab_ang": ["Rh 2.58, Rh 2.58, Rh 2.61", "Rh 2.46, Rh 2.48, Rh 2.50", "Rh 2.55, Rh 2.56, Rh 2.59", "Rh 3.88", "Rh 2.55, Rh 2.56, Rh 2.59", "Rh 2.45, Rh 2.47, Rh 2.50"], "heights_over_the_clean_slab's_highest_atom_but_H_ang": [2.12, 1.98, 2.09, 3.97, 2.1, 1.98], "largest_move_of_a_slab_atom_but_H_ang": 0.15, "bader_charge_e": 2.15, "atoms'_Hirshfeld_moments_muB": [0.0, 0.0, 0.0, 0.0, 0.0, 0.0], "moment_of_the_cell_muB": 0.0, "work_function_eV": 3.79, "binding_within_the_cluster_lifted_off_and_frozen_eV": 25.73, "binding_of_that_frozen_cluster_to_the_slab_eV": 20.1, "distance_to_its_periodic_image_ang": 5.5, "atoms_from_its_middle_ang": ["W 0.00 1.14 -0.25", "W 2.60 0.93 -0.39", "W 1.37 -1.30 -0.28", "W 0.00 -0.41 1.60", "W -1.37 -1.30 -0.28", "W -2.61 0.93 -0.39"], "nearest_slab_atoms_ang": ["Rh -2.73 -0.54 -2.35", "Rh 2.73 -0.54 -2.35", "Rh -1.36 1.87 -2.32", "Rh 1.36 1.87 -2.32", "Rh -4.05 1.82 -2.23", "Rh 4.05 1.82 -2.23", "Rh 0.00 -0.50 -2.28", "Rh 1.34 -2.89 -2.29", "Rh -1.34 -2.89 -2.28"]}}, "lone_adatom": {"binding_against_the_free_atom_eV": {"PBEsol": 7.27, "r²SCAN+rVV10": 6.37, "RPBE": 5.91}, "in_PBEsol": {"each_atom's_nearest_in_the_slab_ang": ["Rh 2.28, Rh 2.28, Rh 2.29"], "heights_over_the_clean_slab's_highest_atom_but_H_ang": [1.66], "largest_move_of_a_slab_atom_but_H_ang": 0.17, "bader_charge_e": 0.74, "atoms'_Hirshfeld_moments_muB": [0.0], "moment_of_the_cell_muB": 0.0, "work_function_eV": 4.52}}, "free_atom's_unpaired_electrons": {"PBEsol": 6.0, "r²SCAN+rVV10": 6.0, "RPBE": 6.0}, "bulk_metal_cohesive_energy_eV": {"PBEsol": 9.14, "r²SCAN+rVV10": 8.35, "RPBE": 7.65}, "clean_slab_in_PBEsol": {"work_function_eV": 5.29}, "other_runs": "Those of the lone adatom, the clean slab and the other references are in this pair's record of two atoms, and each smaller cluster's in its own.", "notes_on_the_results": {"doubts": ["With 6 W a learned potential gave a lower structure that came too near its periodic image, such as an endless chain, so a larger cell may hold a lower and longer shape.", "With 5 W a reacted structure lies lower in PBEsol, so the intact ones that the energies use are only metastable.", "The program questioned the state or energy of the flat cluster in r²SCAN+rVV10 (lower_energy_magnetic_state) and the heaped cluster in r²SCAN+rVV10 (unconfirmed_state).", "The clean slab is magnetic in r²SCAN+rVV10, which may be an artefact, and the energies there include whatever of that magnetism the metal quenches."]}, "run_times": ["search for a cluster's structures on the learned potential PET-MAD-S v1.6.0 (70 atoms): 390 s on 8 vCPUs (Intel Xeon).", "search for a cluster's structures on the learned potential PET-OMat-S v1.0.0 (70 atoms): 437 s on 8 vCPUs (AMD EPYC).", "PBEsol points of a first look at a cluster (first steps chosen on PET-MAD-S v1.6.0, corrected to them), in the DFT code, 9 runs (70 atoms): 158 to 478 s each on 8 vCPUs (AMD EPYC, AMD EPYC 9755, Intel Xeon).", "PBEsol points of a first look at a cluster (first steps chosen on PET-OMat-S v1.0.0, corrected to them), in the DFT code, 8 runs (70 atoms): 158 to 369 s each on 8 vCPUs (AMD EPYC, AMD EPYC 9755, Intel Xeon).", "PBEsol points that relax a cluster (first steps chosen on PET-OMat-S v1.0.0, corrected to them), in the DFT code (70 atoms): 182 s on 8 vCPUs (Intel Xeon).", "PBEsol points that relax a cluster (first steps chosen on PET-MAD-S v1.6.0, corrected to them), in the DFT code (70 atoms): 197 s on 8 vCPUs (Intel Xeon).", "PBEsol points that relax a cluster, with the search for lower states (first steps chosen on PET-MAD-S v1.6.0, corrected to them), in the DFT code, 3 runs (70 atoms): 269 to 516 s each on 16 vCPUs (AMD EPYC, Intel Xeon, Intel Xeon 6975P-C).", "r²SCAN+rVV10 points that relax a cluster, with the search for lower states (first steps chosen on PET-MAD-S v1.6.0, corrected to them), in the DFT code, 2 runs (70 atoms): 2,881 to 3,865 s each on 16 vCPUs (Intel Xeon, Intel Xeon 6975P-C).", "RPBE points that relax a cluster, with the search for lower states (first steps chosen on PET-MAD-S v1.6.0, corrected to them), in the DFT code, 2 runs (70 atoms): 382 to 626 s each on 16 vCPUs (AMD EPYC, Intel Xeon 6975P-C).", "PBEsol single points of a cluster lifted off its slab, with the search for lower states, in the DFT code, 2 runs (6 atoms): 106 to 263 s each on 8 vCPUs (Intel Xeon)."]}